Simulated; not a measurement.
{"material": "R-3m PtTe(0001) on C2/m AlNbO₄(001)", "family": "metals on semiconductors and insulators", "design": {"substrate": "AlNbO4", "film": "PtTe", "fit": 1}, "method": "One abrupt interface between two stoichiometric slabs in vacuum, at 0 K, with the film strained to the substrate. Indices are on the axes of each space group's standard setting. Each crystal was relaxed beforehand in r²SCAN+rVV10 in VASP. The learned potential PET-MAD ranked its faces and endings, and with D3 chose the arrangement, and but for magnetic metals and some other magnets set the film's thinning and inner displacements and each slab's far face, which DFT holds as they are. r²SCAN+rVV10 in our DFT code (PAW, 480 eV, dipole correction) relaxed up to 6 Å on each side of the interface, and the same atoms of each slab alone, for up to three pairs of endings. The values are those of the pair with the highest work of separation less the cost of its two cuts, which is the potential's less what the bare slabs gain in DFT. Band edges are those of the unstrained bulk crystals in HSE06, plus any spin–orbit shift from r²SCAN in VASP, lined up by the atoms' potentials in each slab's middle, and followed to the interface along any field there.", "check_against_measurements": {"summary": "The barriers were compared with published measurements on 249 pairs, whatever face was measured and with a pair's two barriers related by its measured gap, and were 0.45 eV off for electrons and 0.53 for holes (root mean square), with the largest misses on wide gaps. Their differences between two substrates under one metal beat predicting none, though for electrons only narrowly without the gaps of over 5 eV, but those between two metals on one substrate didn't: they were 0.44 eV off against 0.38, though 70% of those measured at 0.2 eV or more had the right sign. The works were compared with those of 62 pairs, mostly from liquid drops on ceramics or glass and then raised by 28% (the median by which the solid metals' calculated surface energies exceed their liquids' measured surface tensions), and were 0.76 J/m² too high on average, most of all on nitrides, SiC and diamond, and their differences were worse than predicting none (1.04 against 0.54 J/m²). The dipole is unchecked. Where two metals' barriers were calculated to differ by 0.65 eV or more, the measured difference was typically a third of that, so a ranking of metals is the calculation's, and may not hold in real contacts. The 25 electron barriers that were calculated at 0.6 eV or less, with 1.5 eV or more for holes, were 0.5 eV too low on average. About a fifth of the library was added after this comparison: most of its magnets, ordered alloys and semimetals, every crystal of over 24 atoms, and those with Pr, Nd or a noble gas. Eleven electron barriers with those metals, seven of them Cr's, were then 0.77 eV off, or 0.43 without Cr on BN, which was 2.2 eV too low. Three more were stopped unfinished.", "properties": {"electron barrier": {"bar": "missed, with an error in a change of substrate of 0.63 eV, against a bar of 0.40 and 1.31 for predicting no change", "least_change_taken_as_resolved": "0.65 eV"}, "hole barrier": {"bar": "missed, with an error in a change of substrate of 0.80 eV, against a bar of 0.40 and 1.71 for predicting no change", "least_change_taken_as_resolved": "0.8 eV"}}, "failed": {"a barrier's change between two metals on one substrate": "an error of 0.44 eV, against a bar of 0.40 and 0.38 for predicting no change", "work of separation": "an error in a change of 1.04 J/m², against a bar of 0.45 and 0.54 for predicting no change"}}, "known_limit": "Against measurements of liquid metals on crystals with a gap, this method's works of separation did worse than predicting no change. They are those of ideal, clean faces, and can be many times the measured ones, above all on diamond, SiC and nitrides. Our DFT code often warns that a k-mesh, which is shifted off Γ, lacks the crystal's symmetry. For 107 bulk crystals with that warning, the HSE06 gaps were within 0.1 eV of VASP's. Its effect on the slabs is untested.", "warnings": ["Nothing tests how far the two crystals would react in time, or whether this interface could be grown. Other faces, endings or oxygen contents can give very different values."], "substrate": {"formula": "AlNbO4", "space_group": "C2/m", "lattice_lengths_A": [12.107, 3.755, 6.469], "face": "(001)", "cells_in_the_ending": 1, "outer_planes_before_relaxing": "AlO₂, NbO at 0.5 Å, O at 2.1 Å, O at 2.4 Å", "on_the_relaxed_bare_face": "each element's outermost atom lies at a depth of 0.0 Å for O, 0.5 Å for Al and 0.7 Å for Nb", "hse06_gap_eV": 5.12, "r2scan_rvv10_gap_without_spin_orbit_coupling_eV": 4.04, "spin_orbit_coupling_included": true, "bare_ionisation_energy_eV": 8.54, "bare_electron_affinity_eV": 3.42}, "film": {"formula": "PtTe", "space_group": "R-3m", "lattice_lengths_A": [3.96, 3.96, 20.328], "face": "(0001)", "cells_in_the_ending": 1, "outer_planes_before_relaxing": "Te, Pt at 1.2 Å, Pt at 2.7 Å", "on_the_relaxed_bare_face": "each element's outermost atom lies at a depth of 0.0 Å for Te and 1.2 Å for Pt", "note": "The lattice lengths are the unstrained crystal's, and the bare levels the strained film's.", "bare_work_function_eV": 4.84}, "fit": "8 cells of PtTe(0001) on 5 of AlNbO₄(001), with [1-210] along [1-30], in 113.7 Å² and 244 atoms; the film is strained by +4.8% and −0.2% in the plane and −2.5% along its normal", "values": {"electron_barrier_eV": 1.67, "hole_barrier_eV": 3.45, "work_of_separation_J_per_m2": 0.33, "shortest_distance_across_A": 3.2, "interface_dipole_eV": -0.24}, "standard_errors": {}, "definitions": {"electron_barrier_eV": "The substrate's conduction edge less the Fermi level.", "hole_barrier_eV": "The Fermi level less the substrate's valence edge.", "work_of_separation_J_per_m2": "The energy to part the interface into two relaxed slabs, with the film still strained.", "shortest_distance_across_A": "The shortest distance between an atom of the substrate and one of the film.", "interface_dipole_eV": "How far joining raises the film's levels against the substrate's, from where a common vacuum level puts them."}, "search": ["the learned potential PET-MAD, with D3's dispersion, relaxed 32 placings, and has a work of separation of 0.32 J/m² for this one", "AlNbO₄ ends, before relaxing and in one cell of its face, in AlO₂, NbO at 0.5 Å, O at 2.1 Å, O at 2.4 Å", "PtTe ends, before relaxing and in one cell of its face, in Te, Pt at 1.2 Å, Pt at 2.7 Å"], "other_endings": [], "bonding": "shortest distance across 3.20 Å (Te–O, the film's atom first); contacts within 1.17 times their covalent radii and 0.7 Å of both atoms' shortest: none", "structure": {"cell_A": [[-5.632, -6.054, 0.0], [7.51, -12.107, 0.0], [0.0, 0.0, 44.8]], "symbols": "O O Al O Nb O O Nb O Al O O O O Al O Nb O O Nb O Al O O O O Al O Nb O O Nb O Al O O O O Al O Nb O O Nb O Al O O O O Al O Nb O O Nb O Al O O O O Al O Nb O O Nb O Al O O O O Al O Nb O O Nb O Al O O O O Al O Nb O O Nb O Al O O O O Al O Nb O O Nb O Al O O O O Al O Nb O O Nb O Al O O O O Al O Nb O O Nb O Al O O O O Al O Nb O O Nb O Al O O O O Al O Nb O O Nb O Al O O O O Al O Nb O O Nb O Al O O O O Al O Nb O O Nb O Al O O Te Pt Pt Te Te Pt Pt Te Te Pt Pt Te Te Pt Pt Te Te Pt Pt Te Te Pt Pt Te Te Pt Pt Te Te Pt Pt Te Te Pt Pt Te Te Pt Pt Te Te Pt Pt Te Te Pt Pt Te Te Pt Pt Te Te Pt Pt Te Te Pt Pt Te Te Pt Pt Te", "substrate_atoms": 180, "positions_from_the_learned_potential_A": [[1.88, -10.06, 7.28], [0.0, -7.83, 7.41], [1.88, -8.27, 7.66], [1.88, -6.28, 7.53], [1.88, -11.8, 7.92], [1.88, -8.37, 9.45], [1.88, -11.67, 9.71], [1.87, -8.22, 11.23], [-0.0, -7.7, 11.43], [1.88, -11.82, 11.56], [1.88, -6.11, 11.79], [1.88, -9.99, 11.82], [1.88, -8.06, 13.51], [1.88, -11.93, 13.54], [1.88, -6.23, 13.75], [0.0, -10.35, 13.92], [1.88, -9.82, 14.13], [1.88, -6.39, 15.58], [1.88, -9.68, 15.92], [1.88, -6.24, 17.37], [1.88, -11.77, 17.57], [1.88, -9.84, 17.74], [0.0, -10.19, 17.95], [1.88, -8.01, 17.98], [1.88, -6.07, 19.69], [1.88, -9.95, 19.71], [-0.0, -10.3, 19.91], [-0.0, -8.36, 20.07], [1.88, -7.84, 20.27], [-0.01, -10.43, 21.77], [1.88, -7.72, 22.05], [-0.01, -10.31, 23.55], [1.88, -9.81, 23.93], [1.89, -7.82, 23.85], [0.02, -8.25, 24.1], [0.02, -12.06, 24.17], [-0.0, -4.01, 7.28], [5.63, -13.89, 7.41], [0.0, -2.21, 7.66], [0.0, -0.22, 7.53], [-0.0, -5.75, 7.92], [-0.0, -2.32, 9.45], [-0.0, -5.62, 9.71], [-0.0, -2.17, 11.23], [5.63, -13.75, 11.43], [-0.0, -5.76, 11.56], [0.0, -0.05, 11.79], [-0.0, -3.94, 11.82], [0.0, -2.0, 13.51], [0.0, -5.88, 13.54], [0.0, -0.18, 13.75], [-1.88, -4.3, 13.92], [-0.0, -3.77, 14.13], [0.0, -0.33, 15.58], [-0.0, -3.63, 15.92], [0.0, -0.19, 17.37], [0.0, -5.72, 17.57], [-0.0, -3.78, 17.74], [-1.88, -4.13, 17.95], [-0.0, -1.96, 17.98], [-0.0, -0.02, 19.69], [0.0, -3.9, 19.72], [-1.87, -4.25, 19.93], [-1.87, -2.31, 20.07], [-0.0, -1.79, 20.28], [-1.87, -4.39, 21.8], [-0.0, -1.66, 22.07], [-1.88, -4.26, 23.58], [-0.0, -3.74, 23.98], [-0.0, -1.75, 23.87], [-1.89, -2.17, 24.11], [-1.87, -6.0, 24.23], [5.63, -10.06, 7.28], [3.76, -7.83, 7.41], [0.0, -14.32, 7.66], [0.0, -12.33, 7.53], [5.63, -11.8, 7.92], [-0.0, -14.42, 9.45], [5.63, -11.67, 9.71], [-0.0, -14.28, 11.23], [3.75, -7.7, 11.43], [5.63, -11.82, 11.56], [0.0, -12.16, 11.79], [5.63, -9.99, 11.82], [0.0, -14.11, 13.51], [5.63, -11.93, 13.54], [0.0, -12.28, 13.75], [3.75, -10.35, 13.92], [5.63, -9.82, 14.13], [0.0, -12.44, 15.58], [5.63, -9.68, 15.92], [0.0, -12.3, 17.37], [5.63, -11.77, 17.57], [5.63, -9.84, 17.74], [3.75, -10.19, 17.95], [-0.0, -14.06, 17.98], [-0.0, -12.12, 19.68], [5.63, -9.96, 19.71], [3.75, -10.3, 19.9], [3.76, -8.36, 20.06], [0.0, -13.9, 20.25], [3.75, -10.44, 21.75], [0.0, -13.76, 22.03], [3.76, -10.31, 23.53], [5.63, -9.79, 23.9], [0.01, -13.87, 23.81], [3.77, -8.23, 24.08], [3.77, -12.05, 24.17], [-1.88, -10.06, 7.28], [-3.75, -7.83, 7.41], [-1.88, -8.27, 7.66], [-1.88, -6.28, 7.53], [-1.88, -11.8, 7.92], [-1.88, -8.37, 9.45], [-1.88, -11.67, 9.71], [-1.88, -8.22, 11.23], [-3.76, -7.7, 11.43], [-1.88, -11.82, 11.56], [-1.88, -6.11, 11.79], [-1.88, -9.99, 11.82], [-1.88, -8.06, 13.51], [-1.88, -11.93, 13.54], [-1.88, -6.23, 13.75], [1.88, -4.3, 13.92], [-1.88, -9.82, 14.13], [-1.88, -6.39, 15.58], [-1.88, -9.68, 15.92], [-1.88, -6.24, 17.37], [-1.88, -11.77, 17.57], [-1.88, -9.84, 17.74], [1.88, -4.13, 17.95], [-1.88, -8.01, 17.98], [-1.88, -6.07, 19.7], [-1.88, -9.95, 19.72], [1.88, -4.25, 19.93], [-3.75, -8.36, 20.08], [-1.88, -7.84, 20.29], [1.87, -4.38, 21.8], [-1.87, -7.72, 22.08], [1.87, -4.27, 23.58], [-1.88, -9.81, 23.98], [-1.88, -7.82, 23.88], [-3.76, -8.24, 24.11], [1.89, -6.02, 24.21], [3.75, -16.12, 7.28], [1.88, -13.89, 7.41], [3.76, -14.32, 7.66], [3.76, -12.33, 7.53], [-3.76, -5.75, 7.92], [3.75, -14.42, 9.45], [-3.76, -5.62, 9.71], [3.75, -14.28, 11.23], [1.88, -13.75, 11.43], [-3.75, -5.76, 11.56], [3.76, -12.16, 11.79], [3.75, -16.05, 11.82], [3.75, -14.11, 13.51], [-3.75, -5.88, 13.54], [3.75, -12.28, 13.75], [1.88, -16.4, 13.92], [3.75, -15.88, 14.13], [3.75, -12.44, 15.58], [3.75, -15.74, 15.92], [3.75, -12.3, 17.37], [-3.75, -5.72, 17.57], [3.75, -15.89, 17.74], [1.88, -16.24, 17.95], [3.75, -14.06, 17.98], [3.75, -12.13, 19.68], [3.76, -16.01, 19.71], [1.88, -16.36, 19.92], [1.88, -14.42, 20.06], [3.75, -13.9, 20.26], [1.88, -16.5, 21.77], [3.75, -13.76, 22.04], [1.88, -16.36, 23.55], [3.75, -15.84, 23.92], [3.75, -13.86, 23.82], [1.88, -14.28, 24.09], [1.88, -18.1, 24.21], [-3.83, -6.47, 37.52], [-0.41, -1.18, 36.36], [2.06, -17.08, 34.91], [5.48, -11.79, 33.71], [-0.36, -1.21, 31.03], [2.13, -17.12, 29.84], [-3.63, -6.53, 28.37], [-0.2, -1.27, 27.2], [-2.66, -10.25, 37.52], [0.76, -4.96, 36.36], [1.35, -2.7, 34.91], [-0.86, -3.46, 33.71], [0.81, -5.0, 31.02], [1.42, -2.73, 29.83], [-2.45, -10.28, 28.37], [0.96, -4.99, 27.23], [4.15, -7.98, 37.52], [1.93, -8.75, 36.36], [2.53, -6.49, 34.91], [0.31, -7.25, 33.71], [2.0, -8.77, 31.0], [2.59, -6.5, 29.81], [4.36, -8.03, 28.38], [2.14, -8.76, 27.2], [5.32, -11.77, 37.52], [3.11, -12.53, 36.36], [3.7, -10.27, 34.91], [1.49, -11.03, 33.71], [3.16, -12.55, 31.02], [3.78, -10.3, 29.82], [5.54, -11.83, 28.37], [3.32, -12.61, 27.25], [-1.01, -3.44, 37.52], [-3.23, -4.21, 36.36], [4.87, -14.05, 34.91], [2.66, -14.82, 33.71], [-3.18, -4.24, 31.03], [4.94, -14.08, 29.84], [-0.81, -3.49, 28.41], [-3.01, -4.27, 27.23], [0.16, -7.23, 37.52], [-2.06, -7.99, 36.36], [-1.46, -5.73, 34.91], [-3.68, -6.49, 33.71], [-2.0, -8.03, 31.02], [-1.41, -5.76, 29.83], [0.35, -7.27, 28.37], [-1.85, -8.03, 27.17], [1.33, -11.01, 37.52], [-0.88, -11.78, 36.36], [-0.29, -9.51, 34.91], [-2.5, -10.27, 33.71], [-0.83, -11.79, 31.01], [-0.21, -9.53, 29.81], [1.55, -11.05, 28.36], [-0.68, -11.81, 27.24], [2.51, -14.79, 37.52], [0.29, -15.56, 36.36], [0.88, -13.3, 34.91], [4.3, -8.0, 33.71], [0.35, -15.58, 31.02], [0.96, -13.31, 29.82], [2.72, -14.86, 28.41], [0.52, -15.62, 27.24]], "relaxed_positions_A": [[1.88, -10.06, 7.28], [0.0, -7.83, 7.41], [1.88, -8.27, 7.66], [1.88, -6.28, 7.53], [1.88, -11.8, 7.92], [1.88, -8.37, 9.45], [1.88, -11.67, 9.71], [1.87, -8.22, 11.23], [-0.0, -7.7, 11.43], [1.88, -11.82, 11.56], [1.88, -6.11, 11.79], [1.88, -9.99, 11.82], [1.88, -8.06, 13.51], [1.88, -11.93, 13.54], [1.88, -6.23, 13.75], [0.0, -10.35, 13.92], [1.88, -9.82, 14.13], [1.88, -6.39, 15.58], [1.88, -9.68, 15.92], [1.88, -6.24, 17.37], [1.88, -11.77, 17.57], [1.88, -9.84, 17.74], [0.0, -10.19, 17.95], [1.88, -8.01, 17.98], [1.88, -6.07, 19.68], [1.88, -9.96, 19.71], [-0.0, -10.3, 19.93], [-0.0, -8.37, 20.07], [1.88, -7.84, 20.27], [-0.01, -10.44, 21.77], [1.88, -7.72, 22.05], [0.0, -10.32, 23.55], [1.89, -9.8, 23.91], [1.89, -7.82, 23.86], [0.01, -8.25, 24.09], [0.03, -12.07, 24.17], [-0.0, -4.01, 7.28], [5.63, -13.89, 7.41], [0.0, -2.21, 7.66], [0.0, -0.22, 7.53], [-0.0, -5.75, 7.92], [-0.0, -2.32, 9.45], [-0.0, -5.62, 9.71], [-0.0, -2.17, 11.23], [5.63, -13.75, 11.43], [0.0, -5.76, 11.56], [0.0, -0.05, 11.79], [-0.0, -3.94, 11.82], [0.0, -2.0, 13.51], [0.0, -5.88, 13.54], [0.0, -0.18, 13.75], [-1.88, -4.3, 13.92], [0.0, -3.77, 14.13], [0.0, -0.33, 15.58], [0.0, -3.63, 15.92], [0.0, -0.19, 17.37], [0.0, -5.72, 17.57], [0.0, -3.78, 17.74], [-1.88, -4.13, 17.95], [0.0, -1.96, 17.98], [-0.0, -0.02, 19.67], [0.0, -3.9, 19.72], [-1.88, -4.25, 19.95], [-1.88, -2.32, 20.07], [0.0, -1.79, 20.28], [-1.87, -4.39, 21.8], [-0.0, -1.66, 22.07], [-1.88, -4.26, 23.59], [-0.0, -3.73, 23.97], [0.0, -1.75, 23.88], [-1.88, -2.17, 24.1], [-1.87, -6.0, 24.23], [5.63, -10.06, 7.28], [3.76, -7.83, 7.41], [0.0, -14.32, 7.66], [0.0, -12.33, 7.53], [5.63, -11.8, 7.92], [-0.0, -14.42, 9.45], [5.63, -11.67, 9.71], [-0.0, -14.28, 11.23], [3.75, -7.7, 11.43], [5.63, -11.82, 11.56], [0.0, -12.16, 11.79], [5.63, -9.99, 11.82], [0.0, -14.11, 13.51], [5.63, -11.93, 13.54], [0.0, -12.28, 13.75], [3.75, -10.35, 13.92], [5.63, -9.82, 14.13], [0.0, -12.44, 15.58], [5.63, -9.68, 15.92], [0.0, -12.3, 17.37], [5.63, -11.77, 17.57], [5.63, -9.84, 17.74], [3.75, -10.19, 17.95], [0.0, -14.06, 17.98], [0.0, -12.12, 19.66], [5.63, -9.96, 19.7], [3.75, -10.3, 19.92], [3.75, -8.37, 20.06], [0.0, -13.9, 20.25], [3.75, -10.45, 21.75], [0.0, -13.76, 22.03], [3.76, -10.31, 23.53], [5.64, -9.78, 23.88], [0.01, -13.87, 23.82], [3.77, -8.24, 24.08], [3.78, -12.05, 24.17], [-1.88, -10.06, 7.28], [-3.75, -7.83, 7.41], [-1.88, -8.27, 7.66], [-1.88, -6.28, 7.53], [-1.88, -11.8, 7.92], [-1.88, -8.37, 9.45], [-1.88, -11.67, 9.71], [-1.88, -8.22, 11.23], [-3.76, -7.7, 11.43], [-1.88, -11.82, 11.56], [-1.88, -6.11, 11.79], [-1.88, -9.99, 11.82], [-1.88, -8.06, 13.51], [-1.88, -11.93, 13.54], [-1.88, -6.23, 13.75], [1.88, -4.3, 13.92], [-1.88, -9.82, 14.13], [-1.88, -6.39, 15.58], [-1.88, -9.68, 15.92], [-1.88, -6.24, 17.37], [-1.88, -11.77, 17.57], [-1.88, -9.84, 17.74], [1.88, -4.13, 17.95], [-1.88, -8.01, 17.98], [-1.88, -6.08, 19.68], [-1.88, -9.96, 19.71], [1.88, -4.25, 19.95], [-3.75, -8.37, 20.08], [-1.88, -7.84, 20.29], [1.88, -4.39, 21.8], [-1.87, -7.72, 22.07], [1.88, -4.27, 23.59], [-1.87, -9.8, 23.97], [-1.87, -7.82, 23.89], [-3.76, -8.24, 24.1], [1.9, -6.02, 24.21], [3.75, -16.12, 7.28], [1.88, -13.89, 7.41], [3.76, -14.32, 7.66], [3.76, -12.33, 7.53], [-3.76, -5.75, 7.92], [3.75, -14.42, 9.45], [-3.76, -5.62, 9.71], [3.75, -14.28, 11.23], [1.88, -13.75, 11.43], [-3.75, -5.76, 11.56], [3.76, -12.16, 11.79], [3.75, -16.05, 11.82], [3.75, -14.11, 13.51], [-3.75, -5.88, 13.54], [3.75, -12.28, 13.75], [1.88, -16.4, 13.92], [3.75, -15.88, 14.13], [3.75, -12.44, 15.58], [3.75, -15.74, 15.92], [3.75, -12.3, 17.37], [-3.75, -5.72, 17.57], [3.75, -15.89, 17.74], [1.88, -16.24, 17.95], [3.75, -14.06, 17.98], [3.76, -12.13, 19.66], [3.76, -16.01, 19.71], [1.88, -16.36, 19.93], [1.88, -14.43, 20.06], [3.76, -13.9, 20.26], [1.89, -16.5, 21.77], [3.75, -13.76, 22.04], [1.88, -16.36, 23.55], [3.75, -15.83, 23.92], [3.76, -13.86, 23.84], [1.88, -14.28, 24.09], [1.89, -18.09, 24.21], [-3.86, -6.53, 37.63], [-0.44, -1.24, 36.46], [2.02, -17.14, 35.01], [5.44, -11.85, 33.82], [-0.36, -1.2, 31.06], [2.12, -17.12, 29.88], [-3.64, -6.54, 28.43], [-0.2, -1.28, 27.25], [-2.69, -10.31, 37.63], [0.73, -5.02, 36.46], [1.32, -2.76, 35.01], [-0.89, -3.52, 33.82], [0.81, -4.99, 31.05], [1.41, -2.73, 29.87], [-2.47, -10.29, 28.42], [0.96, -5.0, 27.26], [4.12, -8.04, 37.63], [1.9, -8.81, 36.46], [2.49, -6.54, 35.01], [0.28, -7.31, 33.82], [2.0, -8.76, 31.04], [2.59, -6.5, 29.84], [4.35, -8.04, 28.41], [2.14, -8.77, 27.24], [5.29, -11.83, 37.63], [3.08, -12.59, 36.46], [3.67, -10.33, 35.01], [1.45, -11.09, 33.82], [3.16, -12.53, 31.06], [3.78, -10.29, 29.85], [5.54, -11.84, 28.42], [3.32, -12.62, 27.29], [-1.05, -3.5, 37.63], [-3.26, -4.27, 36.46], [4.84, -14.11, 35.01], [2.63, -14.87, 33.82], [-3.18, -4.22, 31.06], [4.93, -14.08, 29.87], [-0.83, -3.51, 28.45], [-3.01, -4.29, 27.27], [0.13, -7.29, 37.63], [-2.09, -8.05, 36.46], [-1.5, -5.79, 35.01], [-3.71, -6.55, 33.82], [-2.0, -8.02, 31.04], [-1.41, -5.76, 29.87], [0.35, -7.27, 28.41], [-1.86, -8.04, 27.22], [1.3, -11.07, 37.63], [-0.91, -11.83, 36.46], [-0.32, -9.57, 35.01], [-2.54, -10.33, 33.82], [-0.82, -11.78, 31.04], [-0.22, -9.54, 29.84], [1.55, -11.05, 28.4], [-0.68, -11.81, 27.28], [2.47, -14.85, 37.63], [0.26, -15.62, 36.46], [0.85, -13.35, 35.01], [4.27, -8.06, 33.82], [0.35, -15.56, 31.05], [0.95, -13.31, 29.85], [2.71, -14.87, 28.44], [0.51, -15.63, 27.27]], "largest_force_eV_per_A": 0.041}, "run_times": ["structure search with the learned potential PET-MAD and D3 (244 atoms): 746 s on 16 vCPUs (AMD EPYC).", "r²SCAN+rVV10 potentials and edges of a bulk crystal in our DFT code (12 atoms): 6 s on 16 vCPUs (AMD EPYC).", "HSE06 band edges of a bulk crystal in our DFT code (12 atoms): 10 s on 16 vCPUs (AMD EPYC).", "r²SCAN+rVV10 relaxation of a slab in our DFT code, 3 runs (64 to 244 atoms): 89 to 832 s each on 16 vCPUs (AMD EPYC, Intel Xeon).", "r²SCAN+rVV10 single point of a slab in our DFT code, 3 runs (64 to 244 atoms): 52 to 439 s each on 16 vCPUs (AMD EPYC)."]}